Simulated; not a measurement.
{"series": "Ordered monolayers: R = 12,12,12-trifluorododecyl; bare AlN(10-10); 2.59 molecules per nm²", "what_changes": "the head", "about": "These values are gathered from the members' own records, and the series may have further members that aren't given here. A pair of members is compared in the methods that have both. The methods disagree on it if two put it in opposite orders, each by more than any stated margin, and it's otherwise too close to tell if one is within that margin. Signs are counted likewise. A percentage is null where the mean size is within the margin. Agreement between methods doesn't show that they're right.", "quantities": [{"quantity": "the energy of the equation, per molecule, in eV", "methods_and_checks": ["Plane-wave PAW DFT in VASP 6.6.1, at 0 K with no vibrations. rev-vdW-DF2 relaxed the structures, and r²SCAN+rVV10, optB88-vdW and BEEF-vdW are single points on those. These calculations missed our marks against measured monolayers, as their changes of work function are off by 69 to 87%, mostly too negative, and their energies are unchecked. A second, harder search of 55 random layers found a packing over 0.1 eV lower for 3 of them, by up to 0.3 eV (16%). It moved their changes of work function, which depend strongly on the packing, by about 0.14 eV (12%) on average, and by up to 1.6 eV."], "members": [{"member": "R–COOH → RCOO* + H*", "rev-vdW-DF2": -5.4, "r²SCAN+rVV10": -5.71, "optB88-vdW": -5.93, "BEEF-vdW": -5.15}, {"member": "R–PO(OH)₂ → RPO₃H* + H*", "note": "Protons moved as it relaxed. In each cell the molecules have given 4 to the face, where by the equation they give 2. The values are of the relaxed structure.", "rev-vdW-DF2": -7.26, "r²SCAN+rVV10": -7.66, "optB88-vdW": -7.85, "BEEF-vdW": -6.96}, {"member": "R–SH → RS* + H*", "rev-vdW-DF2": -3.95, "r²SCAN+rVV10": -4.12, "optB88-vdW": -4.38, "BEEF-vdW": -3.63}], "agreement": {"margin": 0.1, "all methods": {"on_each_member's_sign": {"agree": 3, "disagree": 0}, "on_each_pair's_order": {"agree": 3, "disagree": 0}}, "r²SCAN+rVV10 against rev-vdW-DF2": {"on_each_member's_sign": {"agree": 3, "disagree": 0}, "on_each_pair's_order": {"agree": 3, "disagree": 0}, "mean_difference": -0.293, "mean_absolute_difference_as_percent_of_the_mean_size": 5.3, "mean_absolute_difference_in_changes_between_members_as_percent_of_their_mean_size": 6.9}, "optB88-vdW against rev-vdW-DF2": {"on_each_member's_sign": {"agree": 3, "disagree": 0}, "on_each_pair's_order": {"agree": 3, "disagree": 0}, "mean_difference": -0.517, "mean_absolute_difference_as_percent_of_the_mean_size": 9.3, "mean_absolute_difference_in_changes_between_members_as_percent_of_their_mean_size": 4.8}, "BEEF-vdW against rev-vdW-DF2": {"on_each_member's_sign": {"agree": 3, "disagree": 0}, "on_each_pair's_order": {"agree": 3, "disagree": 0}, "mean_difference": 0.29, "mean_absolute_difference_as_percent_of_the_mean_size": 5.2, "mean_absolute_difference_in_changes_between_members_as_percent_of_their_mean_size": 2.1}}}, {"quantity": "the change of work function, in eV", "methods_and_checks": ["Plane-wave PAW DFT in VASP 6.6.1, at 0 K with no vibrations. rev-vdW-DF2 relaxed the structures, and r²SCAN+rVV10, optB88-vdW and BEEF-vdW are single points on those. These calculations missed our marks against measured monolayers, as their changes of work function are off by 69 to 87%, mostly too negative, and their energies are unchecked. A second, harder search of 55 random layers found a packing over 0.1 eV lower for 3 of them, by up to 0.3 eV (16%). It moved their changes of work function, which depend strongly on the packing, by about 0.14 eV (12%) on average, and by up to 1.6 eV."], "members": [{"member": "R–COOH → RCOO* + H*", "rev-vdW-DF2": -1.06, "r²SCAN+rVV10": -1.06, "optB88-vdW": -1.06, "BEEF-vdW": -0.99}, {"member": "R–PO(OH)₂ → RPO₃H* + H*", "note": "Protons moved as it relaxed. In each cell the molecules have given 4 to the face, where by the equation they give 2. The values are of the relaxed structure.", "rev-vdW-DF2": 1.47, "r²SCAN+rVV10": 1.59, "optB88-vdW": 1.49, "BEEF-vdW": 1.64}, {"member": "R–SH → RS* + H*", "rev-vdW-DF2": -0.05, "r²SCAN+rVV10": -0.01, "optB88-vdW": -0.04, "BEEF-vdW": 0.03}], "agreement": {"margin": 0.3, "all methods": {"on_each_member's_sign": {"agree": 2, "disagree": 0, "too_close_to_tell": 1}, "on_each_pair's_order": {"agree": 3, "disagree": 0}}, "r²SCAN+rVV10 against rev-vdW-DF2": {"on_each_member's_sign": {"agree": 2, "disagree": 0, "too_close_to_tell": 1}, "on_each_pair's_order": {"agree": 3, "disagree": 0}, "mean_difference": 0.0533, "mean_absolute_difference_as_percent_of_the_mean_size": 6.2, "mean_absolute_difference_in_changes_between_members_as_percent_of_their_mean_size": 4.7}, "optB88-vdW against rev-vdW-DF2": {"on_each_member's_sign": {"agree": 2, "disagree": 0, "too_close_to_tell": 1}, "on_each_pair's_order": {"agree": 3, "disagree": 0}, "mean_difference": 0.01, "mean_absolute_difference_as_percent_of_the_mean_size": 1.2, "mean_absolute_difference_in_changes_between_members_as_percent_of_their_mean_size": 0.8}, "BEEF-vdW against rev-vdW-DF2": {"on_each_member's_sign": {"agree": 2, "disagree": 0, "too_close_to_tell": 1}, "on_each_pair's_order": {"agree": 3, "disagree": 0}, "mean_difference": 0.107, "mean_absolute_difference_as_percent_of_the_mean_size": 12.4, "mean_absolute_difference_in_changes_between_members_as_percent_of_their_mean_size": 4.0}}}]}